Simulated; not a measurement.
{"property": "how strain changes a point defect's energies", "host": "α-quartz", "formula": "SiO2", "defect": "an interstitial K", "symbol": "K_i", "method": "Plane-wave PAW DFT, in a supercell of 144 sites with one k-point away from Γ, Gaussian smearing of 0.01 eV and no symmetry, at 0 K and without vibrations, dispersion or spin–orbit coupling. Each charge starts from its own lowest site, structure and spin, which a search of many sites, rebonded shapes and random moves had found in r²SCAN and HSE06, without strain and with an older build. HSE06 relaxed the atoms to 0.005 eV/Å without strain, and to 0.01 at each strain of the series. DD-r²SCAN and r²SCAN each moved the atoms again, without strain. Each method has its own lattice and elastic constants, and its cutoff's middle is 510 eV in HSE06, 570 eV in DD-r²SCAN and 570 eV in r²SCAN. DD-r²SCAN is a dielectric-dependent global hybrid on r²SCAN, whose 41.7% of exact exchange is the inverse of r²SCAN's optical permittivity. G₀W₀ gives only the slope of the host's gap, on r²SCAN's orbitals and lattice and among 4×4×2 k-points, and warned that its gap or screening isn't converged. Each relaxed cell was searched for lower electronic states. A strained one starts from the unstrained structure and magnetic order, so another form may come lower under strain. Dipoles come from the stress less the perfect supercell's, averaged over the defect's own symmetry. Charged formation energies have Kumagai and Oba's correction, with r²SCAN's static permittivity and its slope in the strain. Their dipoles take the band edge's own slope, in place of the program's estimated offset.", "known_error": "Against measurements, and as a share of their mean size, HSE06 missed the volumes of 12 dopants in Si, Ge, GaAs and diamond by 20% on average, the pressure shifts of 16 levels in Si, Ge, GaAs and InP by 19%, and the traceless dipoles of 6 defects in Si and diamond by 26%, with every clear sign right. Most of those levels' shifts are largely the band's own. No other host was checked, and so no oxide or nitride.", "definitions": "Strain and stress are positive in tension. The conventional cell's a lies along x and its b in the plane of x and y, and tensors are listed as xx, yy, zz, yz, xz and xy. The elastic dipole is minus the formation energy's slope in the strain, with the atoms' chemical potentials fixed. The relaxation volume is that energy's slope in the pressure, where 1 Å³ is 6.24 meV/GPa. It's the crystal's change of volume at a fixed number of sites. An atom's listed neighbours are only its nearest, and may leave out bonds that are over about a tenth longer. A charged defect's values depend on where its electrons go, and have the Fermi level tied to the valence band's top unless they name the conduction band. Where a strain splits either edge, dipoles and slopes take its mean, while the series takes the highest valence state and the lowest conduction one. Under biaxial strain the crystal is a film on the named plane with a free face, and under uniaxial stress a bar along the named direction with free sides, both by linear elasticity. Slopes are for the printed orientation under each equivalent plane or direction. The series takes at each sign the one that lowers the energy most, as if the defect could turn. Each charge is oriented and turned by itself, so the difference of two charges' printed slopes needn't be a level's. The values hold only for the printed form and its copies under the host's symmetry. Any form on an unlike site or along an unlike bond wasn't strained, though it can lie close in energy and have slopes of the other sign.", "notes": ["In this host relaxation volumes, and the slopes that follow from them, can depend on the supercell's size. In r²SCAN a larger supercell changed 5 of 14 tested states' relaxation volumes in this host by 12 to 26%.", "A charged state's volume from the pressure series' energies is rough in this host. A level that involves a strongly relaxed state can depend on the cell. ", "At the charge -1: The search had doubts of its own about this state, such as a rearranged host or a poor fit to a point charge.", "In HSE06 even the far atoms around the charge +1 moved by a mean 0.10 Å, so its dipole probably depends on the supercell.", "In HSE06 even the far atoms around the charge -1 moved by a mean 0.12 Å, so its dipole probably depends on the supercell.", "The series has no value for the charge -1 at a biaxial strain of +2%, since the whole supercell distorted, so the strained host may not be stable around it."], "host_crystal": {"space_group": "P3_221", "a_b_c_Å": {"HSE06": [4.982, 4.982, 5.467], "DD-r²SCAN": [4.904, 4.904, 5.392], "r²SCAN": [4.919, 4.919, 5.416]}, "volume_per_atom_Å3": {"HSE06": 13.06, "DD-r²SCAN": 12.48, "r²SCAN": 12.61}, "bulk_modulus_GPa": {"HSE06": 32, "DD-r²SCAN": 36, "r²SCAN": 38}, "elastic_constants_in_HSE06_GPa": {"C11": 87, "C12": -3, "C13": 7, "C14": 20, "C24": -20, "C33": 94, "C44": 55, "C56": 20, "C66": 45}, "band_gap_eV": {"HSE06": 7.7, "DD-r²SCAN": 10.63, "r²SCAN": 6.61}, "gap_under_pressure_meV_per_GPa": {"HSE06": 105.0, "DD-r²SCAN": 129.0, "r²SCAN": 93.1, "G₀W₀": 77.2}, "dipole_to_add_per_unit_charge_for_the_conduction_band_in_HSE06_eV": [3.5, 3.5, 3.0, 0.0, 0.0, 0.0]}, "states": [{"charge": 1, "net_spin_μB": 0, "structure_in_HSE06": {"point_group_within_0.1_Å": "2", "in_words": "One K lies between the sites, with 2 O at 2.41 to 2.42 Å, 4 O at 2.57 to 2.65 Å, 4 Si at 2.99 to 3.08 Å and 2 Si at 3.32 to 3.33 Å. One O has 2 Si at 1.63 to 1.64 Å, and lies 0.62 Å from a site of O, which in the perfect crystal has 2 neighbours at a mean 1.61 Å. The host's other largest moves are O by 0.62 Å, O by 0.44 Å, O by 0.44 Å and Si by 0.41 Å.", "nearest_atoms_Å": ["O -0.99 -0.69 0.04", "K 0.99 0.69 -0.04", "Si -1.82 0.28 -0.98", "Si -0.31 -1.96 0.82", "O 3.18 1.70 -0.11", "O 1.51 2.38 1.83", "O -2.75 -0.65 -1.88", "O 1.13 -1.49 1.45", "O -0.75 1.09 -1.90", "O 2.81 -0.52 -1.52", "Si 2.75 2.91 0.91", "Si 3.94 0.48 -0.89", "Si 0.05 2.52 2.58", "Si -0.14 2.42 -2.65", "O 4.02 3.26 1.81"]}, "Bader_charges_and_volumes_in_HSE06": "K +0.85 e and 16.6 Å³; O -1.68 e and 16.2 Å³; the perfect host's O -1.68 e and 18.2 Å³; the perfect host's Si +3.35 e and 2.7 Å³", "elastic_dipole_eV": {"HSE06": [8.2, 5.4, 3.7, -0.1, -0.1, 2.4], "DD-r²SCAN": [9.8, 6.4, 4.9, 0.2, 0.4, 2.9], "r²SCAN": [10.2, 6.7, 5.4, 0.3, 0.5, 3.0]}, "relaxation_volume_Å3": {"HSE06": 29.5, "DD-r²SCAN": 31.8, "r²SCAN": 32.0}, "relaxation_volume_with_the_Fermi_level_at_the_conduction_band_Å3": {"HSE06": 46.3, "DD-r²SCAN": 52.5, "r²SCAN": 46.9}, "slopes_of_the_formation_energy": {"meV_per_%_of_biaxial_strain": {"(0 0 1)": {"HSE06": -130, "DD-r²SCAN": -153, "r²SCAN": -157}}, "meV_per_%_of_strain_under_uniaxial_stress": {"[1 0 0], [1 1 0]": {"HSE06": -77, "DD-r²SCAN": -84, "r²SCAN": -85}, "[0 1 0]": {"HSE06": -32, "DD-r²SCAN": -28, "r²SCAN": -27}}}}, {"charge": -1, "net_spin_μB": 0, "structure_in_HSE06": {"point_group_within_0.1_Å": "1", "in_words": "One K lies between the sites, with 1 O at 2.36 Å, 1 O at 2.51 Å, 5 O at 2.74 to 2.91 Å and 2 Si at 3.12 to 3.14 Å. One O lies between the sites, with 2 Si at 1.59 to 1.70 Å. One O lies between the sites, with 2 Si at 1.61 to 1.62 Å. A site of O, which in the perfect crystal has 2 neighbours at a mean 1.61 Å, is empty, with 1 Si at 1.98 Å from its middle. A site of O, which in the perfect crystal has 2 neighbours at a mean 1.61 Å, is empty, with 1 Si at 1.32 Å and 1 Si at 1.77 Å from its middle. A site of Si, which in the perfect crystal has 4 neighbours at a mean 1.61 Å, is empty, with 1 O at 1.73 Å and 1 O at 1.93 Å from its middle. In all, the count of empty sites is 4, and that of guests and atoms off their own sites 6. The host's other largest moves are O by 0.51 Å, O by 0.50 Å, Si by 0.47 Å and O by 0.44 Å.", "nearest_atoms_Å": ["O -0.12 -0.85 -0.34", "O 0.30 -2.55 -2.24", "Si 1.47 -0.46 0.10", "O 1.50 1.12 -0.29", "O -0.68 2.42 1.12", "K -1.57 0.25 1.38", "Si -0.82 -1.96 -1.25", "Si -0.94 3.10 2.48", "Si 1.44 -1.76 -3.10", "O 1.24 -0.39 1.77", "O -2.03 2.23 3.43", "Si 3.54 -1.63 -0.86", "O 1.66 -2.69 -4.39", "O -1.67 4.56 2.23", "O -4.15 -0.33 2.10", "O -2.22 -1.39 3.50", "O -3.89 1.24 0.06", "Si -3.61 -1.71 2.73", "O -4.84 2.94 -1.75"]}, "Bader_charges_and_volumes_in_HSE06": "K +0.86 e and 18.3 Å³; O -1.69 e and 16.1 Å³; O -1.68 e and 16.8 Å³", "elastic_dipole_eV": {"HSE06": [7.6, 18.1, 8.1, 1.3, 0.5, 3.1], "DD-r²SCAN": [10.4, 19.9, 9.1, 0.6, 1.5, 3.9], "r²SCAN": [10.7, 19.1, 9.2, 0.9, 2.4, 3.8]}, "relaxation_volume_Å3": {"HSE06": 57.6, "DD-r²SCAN": 59.9, "r²SCAN": 56.1}, "relaxation_volume_with_the_Fermi_level_at_the_conduction_band_Å3": {"HSE06": 40.8, "DD-r²SCAN": 39.2, "r²SCAN": 41.2}, "slopes_of_the_formation_energy": {"meV_per_%_of_biaxial_strain": {"(0 0 1)": {"HSE06": -245, "DD-r²SCAN": -288, "r²SCAN": -277}}, "meV_per_%_of_strain_under_uniaxial_stress": {"[1 0 0]": {"HSE06": -58, "DD-r²SCAN": -66, "r²SCAN": -64}, "[1 1 0]": {"HSE06": -173, "DD-r²SCAN": -185, "r²SCAN": -172}, "[0 1 0]": {"HSE06": -121, "DD-r²SCAN": -118, "r²SCAN": -110}}}}], "levels": [{"transition": "(+1/-1)", "above_the_valence_band_eV": {"HSE06": 6.49, "DD-r²SCAN": 8.54, "r²SCAN": 5.71}, "growth_of_its_distance_from_the_valence_band_meV_per_GPa": {"HSE06": 88, "DD-r²SCAN": 88, "r²SCAN": 75}, "growth_of_its_distance_from_the_conduction_band_meV_per_GPa": {"HSE06": 17, "DD-r²SCAN": 41, "r²SCAN": 18}}], "agreement_of_the_methods": "Each of the defect's volumes and slopes has 3 methods. Of the 13 that aren't close to zero, they agree on every sign, and their range is a median 12% of the largest size. They agree on the order of the charges' volumes. With r²SCAN in a supercell of 288 sites with its own shape and k-point, the relaxation volume of the charge +1 is 27.1 Å³ against 32.0, which differs by 39% of the host's volume per atom. Its dipole's components change by up to 1.9 eV and its principal values by 1.6, of at most 12.0. With r²SCAN in a supercell of 288 sites with its own shape and k-point, the relaxation volume of the charge -1 is 55.9 Å³ against 56.1, which differs by 1% of the host's volume per atom. Its dipole's components change by up to 1.9 eV and its principal values by 1.8, of at most 20.8.", "series_in_HSE06": {"hydrostatic_pressure": {"volume_change_%": [-1.5, 0.0, 1.5], "pressure_GPa": [0.52, 0.0, -0.45], "band_gap_eV": [7.754, 7.702, 7.649], "charge_+1": {"change_in_formation_energy_meV": [91, 0, -77], "the_same_at_the_conduction_band_meV": [143, 0, -130], "mean_distance_from_K_to_its_6_nearest_O_Å": [2.543, 2.545, 2.547]}, "charge_-1": {"change_in_formation_energy_meV": [179, 0, -171], "mean_distance_from_K_to_its_2_nearest_O_Å": [2.419, 2.434, 2.451]}, "(+1/-1)_above_the_valence_band_eV": [6.536, 6.445]}, "biaxial_strain_on_(0 0 1)": {"strain_%": [-2.0, -1.0, 0.0, 1.0, 2.0], "stress_GPa": [-1.82, -0.88, 0.0, 0.78, 1.53], "volume_change_per_unit_strain": 1.85, "band_gap_eV": [7.834, 7.768, 7.702, 7.633, 7.55], "rise_of_the_valence_top_beyond_its_mean_slope_meV": [-1, -1, 0, 4, 21], "charge_+1": {"change_in_formation_energy_meV": [286, 135, 0, -116, -202], "the_same_at_the_conduction_band_meV": [418, 201, 0, -186, -354], "mean_distance_from_K_to_its_6_nearest_O_Å": [2.546, 2.547, 2.545, 2.543, 2.544]}, "charge_-1": {"change_in_formation_energy_meV": [525, 256, 0, -240, null], "mean_distance_from_K_to_its_2_nearest_O_Å": [2.393, 2.413, 2.434, 2.457, null]}, "(+1/-1)_above_the_valence_band_eV": [null]}, "uniaxial_stress_along_[1 0 0]_unless_another_is_named": {"strain_%": [-1.0, 0.0, 1.0], "stress_GPa": [-0.8, 0.0, 0.8], "volume_change_per_unit_strain": 0.89, "band_gap_eV": [7.733, 7.702, 7.657], "rise_of_the_valence_top_beyond_its_mean_slope_meV": [0, 0, 13], "charge_+1": {"direction": ["[0 1 0]", null, "[1 0 0]"], "change_in_formation_energy_meV": [33, 0, -60], "the_same_at_the_conduction_band_meV": [63, 0, -105], "mean_distance_from_K_to_its_6_nearest_O_Å": [2.536, 2.545, 2.545]}, "charge_-1": {"direction": ["[1 0 0]", null, "[1 1 0]"], "change_in_formation_energy_meV": [68, 0, -184], "mean_distance_from_K_to_its_2_nearest_O_Å": [2.424, 2.434, 2.45]}}}, "run_times": ["HSE06 relaxation and search for lower states of the perfect supercell, in the DFT code (144 atoms): 24 s on one H200.", "HSE06 relaxation and search for lower states, in the DFT code, 2 runs (145 atoms): 30 to 32 s each on one H100.", "HSE06 relaxations and searches for lower states under strain of the perfect supercell, in the DFT code, 2 runs (144 atoms): 36 to 37 s each on one H100.", "HSE06 relaxations and searches for lower states under strain of the perfect supercell, in the DFT code, 3 runs (144 atoms): 38 to 68 s each on one H200.", "HSE06 relaxations and searches for lower states under strain, in the DFT code, 2 runs (145 atoms): 145 to 158 s each on one H100.", "DD-r²SCAN relaxation and search for lower states of the perfect supercell, in the DFT code (144 atoms): 47 s on one H200.", "DD-r²SCAN relaxation and search for lower states, in the DFT code, 2 runs (145 atoms): 39 to 45 s each on one H100.", "r²SCAN relaxation and search for lower states of the perfect supercell, in the DFT code (144 atoms): 97 s on 8 vCPUs (AMD EPYC).", "r²SCAN relaxation and search for lower states, in the DFT code, 2 runs (145 atoms): 175 to 183 s each on 8 vCPUs (AMD EPYC, Intel Xeon).", "r²SCAN relaxation and search for lower states of the perfect supercell, in the DFT code (288 atoms): 246 s on 16 vCPUs (AMD EPYC).", "r²SCAN relaxation and search for lower states, in the DFT code, 2 runs (289 atoms): 209 to 1,335 s each on 16 vCPUs (AMD EPYC, Intel Xeon)."]}